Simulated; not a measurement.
{"formula": "SrMn5P3", "space_group": "Cmcm", "property": "orbital make-up of the electronic states", "method": {"name": "r²SCAN, with Löwdin's projections of the states", "program": "our DFT code", "known_error": "In our tests on 61 crystals, our DFT code and VASP agreed within 0.05 eV on a centre and 1 point on a share nine times in ten, but another choice of orbitals often changes a share by 10 to 60% of itself, and typically moves a centre by 0.1 eV, or by 0.3 for an early metal's d and 0.7 for a metal's p."}, "notes": ["Our DFT code projects the states on free atoms' orbitals, made orthogonal by Löwdin's method, and our own script averages over energy, so counts and shares are approximate.", "A shell's centre is the mean energy of the middle 80% of its filled states, over all its element's atoms, and its marks are the means around their 10% and 90% points. Its count includes its share of the bonds, so a formally empty shell has one too.", "Energies are from the Fermi level, and states are counted down to −12 eV, or −17 for P 3p. A shell may have gaps between its marks, so its centre is a mean and needn't be a level. Weight in a distant band can pull a mark far out, and the centre too.", "Densities of states are of both spins, and are converged to about 5%, except beside narrow peaks and in dips. Those at the Fermi level are averaged over about 0.1 eV, so beside a steep edge they take in its tail.", "The rest of the states lies in shells that aren't named, such as most elements' outer s, or in no orbital, as between the atoms. Most metals' empty p shells aren't projected on, so their neighbours' counts and shares take in part of that weight.", "The empty d shell of Sr is projected on for the shares, and not for the counts.", "The d shell of Sr is wide enough to take in part of the neighbours' states, so its weight at the Fermi level can be too high.", "The remaining notes are on the crystal's structure and ground state.", "r²SCAN can give a metal moments that are too large, or that the real one lacks, and can choose the wrong order.", "r²SCAN's large moments on Mn made several metals' volumes over 5% too large in our tests."], "structure": {"cell": {"a": 3.874, "b": 12.595, "c": 11.832}, "sites": [["Sr", "4c", 0, 0.1616, 0.25], ["Mn", "4a", 0, 0, 0], ["Mn", "8f", 0, 0.1949, 0.5594], ["Mn", "8f", 0, 0.4448, 0.1419], ["P", "4c", 0, 0.8815, 0.25], ["P", "8f", 0, 0.3788, 0.5477]], "relaxed_in": "r²SCAN", "starting_structure": "a guess, made by putting other elements into another crystal's structure, and relaxing or resizing it with learned potentials"}, "values": {"filled_shells": {"Mn 3d": {"electrons_per_atom": 5.8, "centre_eV": -3.02, "lower_mark_eV": -5.2, "upper_mark_eV": -1.0}, "P 3p": {"electrons_per_atom": 4.2, "centre_eV": -4.54, "lower_mark_eV": -6.5, "upper_mark_eV": -1.8}}, "states_at_the_fermi_level_per_eV_per_atom": 0.35, "mean_states_per_eV_per_atom_in_ranges_from_the_fermi_level": {"−1.5 to 0 eV": 0.47, "−0.3 to 0 eV": 0.28, "0 to 0.3 eV": 0.54, "0 to 1.5 eV": 0.78}, "shares_at_the_fermi_level_percent": {"Mn 3d": 71, "Sr 4d": 9, "P 3p": 5, "the rest": 14}, "states_at_the_fermi_level_per_eV_per_atom_of_its_element": {"Sr 4d": 0.29, "Mn 3d": 0.46, "P 3p": 0.056}}, "ground_state": {"method": "r²SCAN", "program": "our DFT code", "energy_above_hull_meV_per_atom": 66, "magnetic_order": "antiferromagnetic"}, "notes_on_the_results": {"notes": ["Within 1.5 eV of the Fermi level the density of states, per eV and atom and averaged over about 0.1 eV, is highest (1.10) at +1.45 eV. Within 1.5 eV of the Fermi level it is lowest (0.28) at −0.25 eV."]}, "run_times": {"this_property": ["Our DFT code, r²SCAN single point with density of states, 2 runs (36 atoms, 81 k-points, 612-point k-mesh for the density of states, spin-polarised): 4.3 to 6.4 min each on 16 vCPUs (Intel Xeon).", "Of these, the runs added for the analysis of the shells (methods run: r²SCAN) used 68 vCPU-minutes.", "Of these, the runs added for the analysis of the Fermi level (methods run: r²SCAN) used 1.7 vCPU-hours.", "A calculation may also rest on runs that weren't added for it."]}}